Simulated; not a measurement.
{"formula": "BeCN2", "space_group": "I-42d", "property": "elastic stiffness", "method": {"name": "r²SCAN, from the stresses under strains of about 1% with the atoms relaxed, at 0 K", "program": "dft", "known_error": "In our tests of r²SCAN on semiconductors and insulators without moments, the bulk modulus was typically 6% from the measured one (167 crystals), and the shear modulus 4%, mostly too high (57)."}, "notes": ["The constants are the independent ones, in Voigt's notation, with x along a and y in the plane of a and b.", "The first three moduli are a polycrystal's, as Hill's means of Reuss's and Voigt's bounds, and they give the sound speeds and the Debye temperature. The hydrostatic bulk modulus is a single crystal's, in the limit of zero pressure. The minimum conductivity is Cahill's estimate of what vibrations alone would carry in the same solid fully disordered, at high temperature, and isn't the crystal's.", "An elastically stable crystal can still have unstable vibrations.", "The remaining notes are on the crystal's structure and ground state.", "The gap in r²SCAN is typically 20 to 30% too narrow, by our tests."], "caution": "Some of these results are doubtful; see the notes after them.", "values": {"bulk_modulus_GPa": 113, "shear_modulus_GPa": 55.3, "young_modulus_GPa": 143, "poisson_ratio": 0.29, "elastically_stable": true, "elastic_constants_GPa": {"C11": 136, "C12": 43.8, "C13": 108, "C33": 434, "C44": 47.4, "C66": 53.0}, "density_g_per_cm3": 2.16, "hydrostatic_bulk_modulus_GPa": 89.1, "bulk_modulus_bounds_GPa": [89.1, 136], "shear_modulus_bounds_GPa": [51.3, 59.4], "universal_anisotropy_index": 1.3, "bulk_over_shear_modulus": 2.04, "young_moduli_along_x_y_z_GPa": [107, 107, 305], "linear_compressibilities_along_x_y_z_per_TPa": [5.93, 5.93, -0.64], "longitudinal_sound_speed_km_per_s": 9.29, "transverse_sound_speed_km_per_s": 5.06, "mean_sound_speed_km_per_s": 5.64, "debye_temperature_K": 796, "minimum_lattice_thermal_conductivity_W_per_m_K": 2.4}, "structure": {"cell": {"a": 7.723, "c": 5.052}, "sites": [["Be", "8d", 0.0525, 0.25, 0.125], ["C", "8d", 0.5624, 0.25, 0.125], ["N", "16e", 0.0708, 0.6977, 0.3977]], "relaxed_in": "r²SCAN", "starting_structure": "a guess, made by putting other elements into another crystal's structure, and relaxing or resizing it with learned potentials"}, "ground_state": {"method": "r²SCAN", "program": "dft", "energy_above_hull_meV_per_atom": 61, "magnetic_order": "none"}, "notes_on_the_results": {"notes": ["The crystal is so anisotropic that its polycrystal's bulk modulus, and what follows from that, is only a rough guide.", "The remaining notes are on the crystal's structure and ground state.", "The crystal lies 61 meV per atom above another structure of this formula, one from our own calculations in space group Cmc2_1."]}, "run_times": {"this_property": ["r²SCAN relaxation in a fixed cell for the elastic constants, 5 runs (16 atoms, 160 k-points): from 4 s (1 step) to 18 s (5 steps) on 16 vCPUs (AMD EPYC), summing to 67 s."]}}